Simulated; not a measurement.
{"series": "Adsorption of SiH2Cl2 on hydroxylated (0001) faces of semiconductors", "what_changes": "the compound", "about": "These values are gathered from the members' own records, and the series may have further members that aren't given here. A pair of members is compared in the methods that have both. The methods disagree on it if two put it in opposite orders, each by more than any stated margin, and it's otherwise too close to tell if one is within that margin. Signs are counted likewise. A percentage is null where the mean size is within the margin. Agreement between methods doesn't show that they're right.", "quantities": [{"quantity": "adsorption energy, in eV", "methods_and_checks": ["Plane-wave PAW DFT, with one adsorbate in a periodic slab's cell. A learned potential proposed the poses, r²SCAN+rVV10 relaxed the best, and the other functionals took its lowest structure, which they relaxed again on metals and left as it was elsewhere, so another form may be lower in them. Each value is for the lowest structure found in which the adsorbate stays whole, counted from the clean slab and the free adsorbate, and is negative for binding. A member that reacted in every start, or in effect in its lowest structure, is missing. Reactions weren't searched for and no barrier was calculated, so a member with no remark on a lower product may be only metastable too. Members can also differ in their cell, as each one's coverage shows, and unlike surfaces in their slab's thickness and in how fully they're ended."], "members": [{"member": "4H-SiC(0001), with one OH on each top Si atom", "note": "1.0 per nm²; no bond to the surface; its class is unchecked against measurements", "r²SCAN+rVV10": -0.33, "rev-vdW-DF2": -0.28, "RPBE-D3": -0.3, "HSE06-D3": -0.38, "ωB97M-V": -0.36}, {"member": "AlN(0001), with OH on three in four of the top Al atoms and H₂O on the rest", "note": "1.0 per nm²; Si bonded to the surface's O at 1.63 Å, hydrogen-bonded, with 1 O–H bond of the slab opened; counted from a metastable form of the clean slab; the search also met a lower product of a reaction, at -1.34 eV in r²SCAN+rVV10; its class is unchecked against measurements", "r²SCAN+rVV10": -0.67, "rev-vdW-DF2": -0.54, "RPBE-D3": -0.27, "HSE06-D3": -0.8, "ωB97M-V": -0.48}, {"member": "GaN(0001), with OH on three in four of the top Ga atoms and H₂O on the rest", "note": "1.0 per nm²; Si bonded to the surface's O at 1.84 Å, hydrogen-bonded, with 1 O–H bond of the slab opened; counted from a metastable form of the clean slab; the search also met a lower product of a reaction, at -1.18 eV in r²SCAN+rVV10; its class is unchecked against measurements", "r²SCAN+rVV10": -0.69, "rev-vdW-DF2": -0.47, "RPBE-D3": -0.25, "HSE06-D3": -0.78, "ωB97M-V": -0.62}, {"member": "hydroxylated wurtzite ZnO(0001), with 5.6 bridging OH per nm²", "note": "0.9 per nm²; Si bonded to the surface's O at 1.72 Å, hydrogen-bonded, with 3 Zn–O bonds of the slab opened; the search also met a lower product of a reaction, at -3.22 eV in r²SCAN+rVV10; its class is unchecked against measurements", "r²SCAN+rVV10": -1.72, "rev-vdW-DF2": -1.51, "RPBE-D3": -1.57, "HSE06-D3": -1.9, "ωB97M-V": -1.63}], "agreement": {"margin": 0.05, "all methods": {"on_each_member's_sign": {"agree": 4, "disagree": 0}, "on_each_pair's_order": {"agree": 3, "disagree": 1, "too_close_to_tell": 2}}, "rev-vdW-DF2 against r²SCAN+rVV10": {"on_each_member's_sign": {"agree": 4, "disagree": 0}, "on_each_pair's_order": {"agree": 5, "disagree": 0, "too_close_to_tell": 1}, "mean_difference": 0.152, "mean_absolute_difference_as_percent_of_the_mean_size": 17.9, "mean_absolute_difference_in_changes_between_members_as_percent_of_their_mean_size": 14.1}, "RPBE-D3 against r²SCAN+rVV10": {"on_each_member's_sign": {"agree": 4, "disagree": 0}, "on_each_pair's_order": {"agree": 3, "disagree": 0, "too_close_to_tell": 3}, "mean_difference": 0.255, "mean_absolute_difference_as_percent_of_the_mean_size": 29.9, "mean_absolute_difference_in_changes_between_members_as_percent_of_their_mean_size": 35.3}, "HSE06-D3 against r²SCAN+rVV10": {"on_each_member's_sign": {"agree": 4, "disagree": 0}, "on_each_pair's_order": {"agree": 5, "disagree": 0, "too_close_to_tell": 1}, "mean_difference": -0.113, "mean_absolute_difference_as_percent_of_the_mean_size": 13.2, "mean_absolute_difference_in_changes_between_members_as_percent_of_their_mean_size": 10.3}, "ωB97M-V against r²SCAN+rVV10": {"on_each_member's_sign": {"agree": 4, "disagree": 0}, "on_each_pair's_order": {"agree": 5, "disagree": 0, "too_close_to_tell": 1}, "mean_difference": 0.08, "mean_absolute_difference_as_percent_of_the_mean_size": 11.1, "mean_absolute_difference_in_changes_between_members_as_percent_of_their_mean_size": 16.2}}}]}